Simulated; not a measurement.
{"material": "Pbam PbZrO₃(001) on P4/nmm AgLaOS(001)", "family": "junctions of semiconductors and insulators", "design": {"substrate": "AgLaOS", "film": "PbZrO3", "fit": 1}, "method": "One abrupt interface between two stoichiometric slabs in vacuum, at 0 K, with the film strained to the substrate. Indices are on the axes of each space group's standard setting. Each crystal was relaxed beforehand in r²SCAN+rVV10 in VASP. The learned potential PET-MAD ranked its faces and endings, and with D3 chose the arrangement, and but for magnetic metals and some other magnets set the film's thinning and inner displacements and each slab's far face, which DFT holds as they are. r²SCAN+rVV10 in our DFT code (PAW, 480 eV, dipole correction) relaxed up to 6 Å on each side of the interface, and the same atoms of each slab alone, for up to three pairs of endings. The values are those of the pair with the highest work of separation less the cost of its two cuts, which is the potential's less what the bare slabs gain in DFT. That pair's bare substrate is then looked up in a table, made once beforehand, of the slabs that this library's calculations relaxed for the same cut of that face. The lowest in the same cell and on the same k-mesh is taken, unless one on another mesh, or in a smaller cell that tiles this one, is clearly lower. Any with more paired anions is passed over. The table's slab is run as it stands, in this cell and on this k-mesh, and here it's 0.11 J/m² lower than the search's own. So the work of separation, the substrate's bare levels and the dipole are that slab's. The bare film is the search's own, and may not be its lowest. The field that carries the joined cell's band edges to the interface is still fitted with the search's own slab. Band edges are those of the unstrained bulk crystals in HSE06, plus any spin–orbit shift, lined up by the atoms' potentials in each slab's middle, and followed to the interface along any field there. The spin–orbit shifts of PbZrO₃ are HSE06's own, on that build. They're how far the whole zone's edges move, against the mean potential, when the coupling is turned on. The spin–orbit shifts of AgLaOS are from r²SCAN in VASP.", "check_against_measurements": {"summary": "The valence offsets were compared with published measurements on 103 pairs, whatever face was measured, and the conduction offsets on 40, many of them derived from measured gaps. They were 0.91 and 0.93 eV off (root mean square). Half of the valence offsets were within 0.38 eV, but 19 missed by over 1 eV, and the worst by 3.9 eV. Sorted afterwards, those with a face that is said to be made neutral by a partly filled plane, or with a warning of a field, did no better than predicting no change, and those with a gap of over 6 eV were about 1.2 eV off. The work and the dipole are unchecked. About a fifth of the library was added after this comparison: most of its magnets, ordered alloys and semimetals, every crystal of over 24 atoms, and those with Pr, Nd or a noble gas.", "properties": {"valence offset": {"bar": "missed, with a mean error in a change of 0.92 eV, against a bar of 0.35 and 1.76 for predicting no change", "least_change_taken_as_resolved": "0.95 eV"}, "conduction offset": {"bar": "missed, with a mean error in a change of 0.70 eV, against a bar of 0.35 and 1.42 for predicting no change", "least_change_taken_as_resolved": "0.95 eV"}}}, "warnings": ["Only those faces of PbZrO₃ that have small cells were tried, so it may have one of lower energy.", "Nothing tests how far the two crystals would react in time, or whether this interface could be grown. Other faces, endings or oxygen contents can give very different values."], "caution": "Some of these results are doubtful; see the notes after them.", "substrate": {"formula": "AgLaOS", "space_group": "P4/nmm", "lattice_lengths_A": [4.052, 4.052, 9.009], "face": "(001)", "cells_in_the_ending": 1, "outer_planes_before_relaxing": "Ag, S at 1.7 Å (the cut goes through a plane of Ag₂, and leaves it partly filled, with Ag)", "on_the_relaxed_bare_face": "each element's outermost atom lies at a depth of 0.0 Å for Ag, 0.4 Å for S, 2.6 Å for La and 3.8 Å for O", "hse06_gap_eV": 2.39, "r2scan_rvv10_gap_without_spin_orbit_coupling_eV": 1.77, "spin_orbit_coupling_included": true, "bare_ionisation_energy_eV": 5.72, "bare_electron_affinity_eV": 3.33}, "film": {"formula": "PbZrO3", "space_group": "Pbam", "lattice_lengths_A": [5.88, 11.804, 8.193], "face": "(001)", "cells_in_the_ending": 1, "outer_planes_before_relaxing": "O₄, Zr₄O₄ at 0.5 Å, Pb₄O₄ at 2.4 Å", "on_the_relaxed_bare_face": "each element's outermost atom lies at a depth of 0.0 Å for O, 0.7 Å for Zr and 2.5 Å for Pb", "note": "The lattice lengths are the unstrained crystal's, and the bare levels the strained film's.", "hse06_gap_eV": 3.46, "r2scan_rvv10_gap_without_spin_orbit_coupling_eV": 3.12, "spin_orbit_coupling_included": true, "bare_ionisation_energy_eV": 6.03, "bare_electron_affinity_eV": 2.57}, "fit": "1 cell of PbZrO₃(001) on 4 of AgLaOS(001), with [100] along [110], in 65.7 Å² and 184 atoms; the film is strained by −2.5% and −2.9% in the plane and +2.3% along its normal", "values": {"valence_offset_eV": -0.47, "conduction_offset_eV": 0.59, "work_of_separation_J_per_m2": null, "shortest_distance_across_A": 2.28, "interface_dipole_eV": -0.17, "alignment": "straddling (type I), with the lower conduction edge in AgLaOS and the higher valence edge in AgLaOS"}, "standard_errors": {"valence_offset_eV": 0.02, "conduction_offset_eV": 0.02, "interface_dipole_eV": 0.04}, "definitions": {"valence_offset_eV": "The film's valence edge less the substrate's.", "conduction_offset_eV": "The film's conduction edge less the substrate's.", "work_of_separation_J_per_m2": "The energy to part the interface into two relaxed slabs, with the film still strained.", "shortest_distance_across_A": "The shortest distance between an atom of the substrate and one of the film.", "interface_dipole_eV": "How far joining raises the film's levels against the substrate's, from where a common vacuum level puts them.", "standard_errors": "Rough allowances for tied endings or joined cells, a field in a slab, charge in r²SCAN's bands or a semimetal's gap on the k-mesh. They aren't statistical, and leave out the method's own error."}, "search": ["AgLaOS ends, before relaxing and in one cell of its face, in Ag, S at 1.7 Å (the cut goes through a plane of Ag₂, and leaves it partly filled, with Ag)", "PbZrO₃ ends, before relaxing and in one cell of its face, in O₄, Zr₄O₄ at 0.5 Å, Pb₄O₄ at 2.4 Å"], "other_endings": ["with PbZrO₃ ending in Zr₄O₄, O₄ at 0.5 Å, Pb₄O₄ at 2.3 Å, the search's own cells rank 0.01 J/m² behind in the same DFT, and that pair was taken no further", "with PbZrO₃ ending in Pb₄O₄, Zr₄O₄ at 1.9 Å, O₄ at 2.3 Å, the search's own cells rank 0.32 J/m² behind in the same DFT, and that pair was taken no further", "another pair of endings ties with the first, in this ranking or in the potential's alone, so its values could have come first"], "bonding": "shortest distance across 2.28 Å (O–Ag, the film's atom first); contacts within 1.17 times their covalent radii and 0.7 Å of both atoms' shortest: O–Ag 7.6 per nm² at 2.28–2.46 Å, Zr–S 6.1 per nm² at 2.85–2.88 Å", "structure": {"cell_A": [[4.052, 4.052, 0.0], [-8.104, 8.104, 0.0], [0.0, 0.0, 56.0]], "symbols": "Ag S La O O La S Ag Ag S La O O La S Ag Ag S La O O La S Ag Ag S La O O La S Ag Ag S La O O La S Ag Ag S La O O La S Ag Ag S La O O La S Ag Ag S La O O La S Ag Pb Pb Pb Pb O O O O O O O O Zr Zr Zr Zr O O O O Pb Pb Pb Pb O O O O O O O O Zr Zr Zr Zr O O O O Pb Pb Pb Pb O O O O O O O O Zr Zr Zr Zr O O O O Pb Pb Pb Pb O O O O O O O O Zr Zr Zr Zr O O O O Pb Pb Pb Pb O O O O O O O O Zr Zr Zr Zr O O O O Pb Pb Pb Pb O O O O O O O O Zr Zr Zr Zr O O O O", "substrate_atoms": 64, "positions_from_the_learned_potential_A": [[0.0, 8.1, 6.9], [-4.06, 6.07, 8.11], [-2.03, 4.05, 9.75], [-0.0, 8.1, 10.94], [-2.03, 6.08, 10.97], [-4.05, 6.08, 12.2], [-2.03, 4.05, 13.74], [-4.05, 4.05, 15.47], [-2.03, 6.08, 15.47], [-4.05, 6.08, 17.21], [-2.03, 4.05, 18.75], [-0.0, 8.1, 19.97], [-2.02, 6.08, 19.99], [-4.03, 6.08, 21.18], [-2.53, 4.13, 23.01], [-1.15, 6.03, 24.05], [-4.05, 8.1, 6.9], [-4.06, 10.12, 8.11], [-2.03, 8.1, 9.75], [-4.05, 8.1, 10.94], [-2.03, 10.13, 10.97], [-4.05, 10.13, 12.2], [-2.03, 8.1, 13.74], [-4.05, 8.1, 15.47], [-2.03, 10.13, 15.47], [-4.05, 10.13, 17.21], [-2.03, 8.1, 18.75], [-4.05, 8.11, 19.98], [-6.08, 6.08, 20.0], [-4.03, 10.13, 21.2], [-2.41, 8.01, 23.01], [-5.33, 6.0, 23.98], [-4.05, 12.15, 6.9], [-0.01, 2.02, 8.11], [-6.08, 8.1, 9.75], [4.05, 4.05, 10.94], [2.03, 2.03, 10.97], [0.0, 2.03, 12.2], [-6.08, 8.1, 13.74], [0.0, 0.0, 15.47], [2.03, 2.03, 15.47], [0.0, 2.03, 17.21], [-6.08, 8.1, 18.75], [4.05, 4.05, 19.98], [-6.07, 10.13, 20.0], [0.03, 2.02, 21.18], [-6.52, 8.11, 23.0], [-5.29, 10.07, 24.03], [0.0, 4.05, 6.9], [-0.01, 6.07, 8.11], [2.02, 4.05, 9.75], [-0.0, 4.05, 10.94], [2.03, 6.08, 10.97], [0.0, 6.08, 12.2], [2.03, 4.05, 13.74], [0.0, 4.05, 15.47], [-2.03, 2.03, 15.47], [0.0, 6.08, 17.21], [2.03, 4.05, 18.75], [-0.0, 4.06, 19.98], [-2.02, 2.03, 20.01], [0.01, 6.09, 21.19], [1.64, 3.98, 23.01], [-1.37, 1.96, 23.95], [-1.31, 5.93, 48.75], [-0.44, 2.32, 49.1], [-5.05, 5.63, 48.75], [-4.61, 10.54, 49.1], [1.51, 3.33, 48.58], [-3.13, 4.45, 48.74], [-7.65, 8.44, 48.58], [-2.48, 7.85, 48.74], [-0.92, 3.46, 47.15], [-3.47, 10.06, 47.15], [-5.03, 7.6, 46.89], [0.67, 5.96, 46.89], [-7.02, 8.05, 46.61], [-3.04, 8.04, 46.74], [-2.94, 3.89, 46.74], [1.12, 3.96, 46.61], [1.15, 1.88, 46.08], [-2.37, 6.03, 46.62], [-0.9, 8.61, 46.62], [3.06, 4.03, 46.08], [-1.05, 5.95, 44.59], [-0.8, 2.05, 44.58], [-5.03, 5.88, 44.59], [-4.88, 10.17, 44.57], [0.57, 4.11, 44.56], [-2.6, 3.99, 44.65], [-6.88, 7.5, 44.56], [-2.93, 8.38, 44.65], [-2.68, 6.04, 42.77], [0.83, 1.92, 42.77], [3.09, 3.7, 42.76], [-0.89, 8.3, 42.77], [-2.95, 8.02, 42.49], [-7.0, 8.05, 42.49], [1.12, 3.99, 42.49], [-2.96, 3.97, 42.49], [-4.97, 8.04, 42.33], [1.1, 6.01, 42.31], [-0.92, 3.98, 42.05], [-2.94, 10.06, 42.06], [-1.05, 5.84, 40.4], [-0.79, 2.12, 40.4], [-5.15, 5.9, 40.4], [-4.81, 10.17, 40.4], [1.29, 3.63, 40.4], [-3.13, 4.33, 40.4], [-7.32, 8.22, 40.4], [-2.63, 7.84, 40.4], [-0.92, 3.98, 38.74], [-2.95, 10.06, 38.74], [-4.97, 8.03, 38.47], [1.1, 6.01, 38.49], [-7.0, 8.05, 38.31], [-2.95, 8.02, 38.31], [-2.96, 3.97, 38.31], [1.11, 3.99, 38.31], [0.83, 1.92, 38.03], [-2.67, 6.04, 38.03], [-0.89, 8.31, 38.03], [3.1, 3.71, 38.04], [-1.07, 5.92, 36.21], [-0.78, 2.05, 36.21], [-5.08, 5.89, 36.21], [-4.87, 10.18, 36.21], [0.66, 4.04, 36.21], [-2.49, 3.92, 36.21], [-6.96, 7.58, 36.21], [-3.0, 8.49, 36.21], [-2.68, 6.04, 34.39], [0.83, 1.92, 34.39], [3.09, 3.7, 34.38], [-0.89, 8.3, 34.38], [-2.95, 8.02, 34.11], [-7.0, 8.05, 34.1], [1.12, 3.99, 34.11], [-2.96, 3.97, 34.1], [-4.97, 8.04, 33.95], [1.1, 6.01, 33.93], [-0.92, 3.98, 33.67], [-2.94, 10.06, 33.68], [-1.05, 5.84, 32.01], [-0.79, 2.12, 32.02], [-5.15, 5.9, 32.02], [-4.81, 10.17, 32.02], [1.29, 3.63, 32.02], [-3.13, 4.33, 32.02], [-7.32, 8.22, 32.02], [-2.63, 7.84, 32.02], [-0.92, 3.98, 30.36], [-2.95, 10.06, 30.36], [-4.98, 8.04, 30.08], [1.11, 6.0, 30.12], [-7.01, 8.06, 29.93], [-2.95, 8.02, 29.94], [-2.97, 3.98, 29.94], [1.12, 3.98, 29.94], [0.89, 1.93, 29.64], [-2.72, 6.03, 29.65], [-0.9, 8.23, 29.69], [3.1, 3.73, 29.67], [-0.98, 6.0, 27.86], [-0.86, 2.06, 27.78], [-5.01, 5.98, 27.83], [-4.9, 10.16, 27.82], [0.73, 4.11, 27.82], [-2.67, 3.84, 27.81], [-6.94, 7.61, 27.81], [-3.03, 8.4, 27.81], [-2.61, 6.01, 26.04], [1.3, 1.9, 26.04], [3.07, 4.23, 26.07], [-0.93, 8.43, 25.98], [-3.01, 8.05, 25.78], [-7.04, 7.99, 25.78], [1.03, 3.99, 25.78], [-2.98, 3.98, 25.78], [-4.99, 7.53, 25.79], [0.57, 6.0, 25.63], [-0.95, 3.44, 25.67], [-3.52, 10.03, 25.52]], "relaxed_positions_A": [[0.0, 8.1, 6.9], [-4.06, 6.07, 8.11], [-2.03, 4.05, 9.75], [-0.0, 8.1, 10.94], [-2.03, 6.08, 10.97], [-4.05, 6.08, 12.2], [-2.03, 4.05, 13.74], [-4.05, 4.05, 15.47], [-2.03, 6.08, 15.47], [-4.05, 6.08, 17.21], [-2.03, 4.05, 18.75], [-0.01, 8.1, 19.96], [-2.02, 6.08, 19.98], [-4.03, 6.08, 21.2], [-2.5, 4.13, 23.01], [-1.16, 6.03, 24.08], [-4.05, 8.1, 6.9], [-4.06, 10.12, 8.11], [-2.03, 8.1, 9.75], [-4.05, 8.1, 10.94], [-2.03, 10.13, 10.97], [-4.05, 10.13, 12.2], [-2.03, 8.1, 13.74], [-4.05, 8.1, 15.47], [-2.03, 10.13, 15.47], [-4.05, 10.13, 17.21], [-2.03, 8.1, 18.75], [-4.06, 8.11, 19.97], [-6.08, 6.08, 20.0], [-4.03, 10.13, 21.22], [-2.39, 8.0, 23.02], [-5.4, 6.0, 24.0], [-4.05, 12.15, 6.9], [-0.01, 2.02, 8.11], [-6.08, 8.1, 9.75], [4.05, 4.05, 10.94], [2.03, 2.03, 10.97], [0.0, 2.03, 12.2], [-6.08, 8.1, 13.74], [0.0, 0.0, 15.47], [2.03, 2.03, 15.47], [0.0, 2.03, 17.21], [-6.08, 8.1, 18.75], [4.04, 4.05, 19.97], [-6.07, 10.13, 19.99], [0.03, 2.02, 21.2], [-6.5, 8.12, 23.0], [-5.29, 10.06, 24.07], [0.0, 4.05, 6.9], [-0.01, 6.07, 8.11], [2.02, 4.05, 9.75], [-0.0, 4.05, 10.94], [2.03, 6.08, 10.97], [0.0, 6.08, 12.2], [2.03, 4.05, 13.74], [0.0, 4.05, 15.47], [-2.03, 2.03, 15.47], [0.0, 6.08, 17.21], [2.03, 4.05, 18.75], [-0.0, 4.05, 19.98], [-2.02, 2.03, 20.0], [0.02, 6.09, 21.21], [1.67, 3.97, 23.01], [-1.44, 1.97, 23.96], [-1.31, 5.93, 48.78], [-0.44, 2.32, 49.12], [-5.05, 5.63, 48.77], [-4.62, 10.54, 49.13], [1.5, 3.33, 48.6], [-3.14, 4.45, 48.77], [-7.66, 8.44, 48.61], [-2.49, 7.85, 48.77], [-0.93, 3.46, 47.18], [-3.48, 10.06, 47.17], [-5.03, 7.6, 46.92], [0.67, 5.96, 46.92], [-7.03, 8.05, 46.64], [-3.04, 8.04, 46.77], [-2.95, 3.89, 46.77], [1.11, 3.96, 46.64], [1.14, 1.88, 46.1], [-2.38, 6.03, 46.65], [-0.91, 8.61, 46.65], [3.05, 4.03, 46.1], [-1.06, 5.95, 44.62], [-0.81, 2.05, 44.6], [-5.04, 5.88, 44.61], [-4.89, 10.17, 44.6], [0.56, 4.11, 44.58], [-2.6, 3.99, 44.67], [-6.88, 7.5, 44.59], [-2.94, 8.38, 44.68], [-2.69, 6.04, 42.8], [0.82, 1.92, 42.8], [3.09, 3.71, 42.79], [-0.89, 8.3, 42.79], [-2.96, 8.02, 42.52], [-7.0, 8.05, 42.51], [1.11, 3.99, 42.52], [-2.97, 3.97, 42.51], [-4.98, 8.04, 42.36], [1.09, 6.01, 42.34], [-0.93, 3.98, 42.08], [-2.95, 10.06, 42.09], [-1.06, 5.84, 40.42], [-0.8, 2.12, 40.43], [-5.16, 5.9, 40.43], [-4.82, 10.17, 40.43], [1.28, 3.63, 40.43], [-3.14, 4.33, 40.43], [-7.32, 8.22, 40.43], [-2.63, 7.84, 40.43], [-0.93, 3.98, 38.77], [-2.95, 10.06, 38.77], [-4.98, 8.03, 38.49], [1.09, 6.01, 38.51], [-7.0, 8.05, 38.34], [-2.96, 8.02, 38.34], [-2.97, 3.97, 38.34], [1.11, 3.99, 38.34], [0.82, 1.92, 38.06], [-2.68, 6.04, 38.05], [-0.89, 8.31, 38.06], [3.09, 3.71, 38.06], [-1.07, 5.92, 36.23], [-0.79, 2.05, 36.24], [-5.09, 5.89, 36.23], [-4.88, 10.18, 36.24], [0.65, 4.04, 36.23], [-2.5, 3.92, 36.23], [-6.96, 7.58, 36.23], [-3.01, 8.49, 36.23], [-2.69, 6.04, 34.42], [0.82, 1.92, 34.41], [3.09, 3.71, 34.41], [-0.89, 8.3, 34.41], [-2.96, 8.02, 34.13], [-7.0, 8.05, 34.13], [1.11, 3.99, 34.13], [-2.97, 3.97, 34.13], [-4.98, 8.04, 33.98], [1.09, 6.01, 33.96], [-0.93, 3.98, 33.7], [-2.95, 10.06, 33.7], [-1.06, 5.84, 32.04], [-0.8, 2.12, 32.04], [-5.16, 5.9, 32.04], [-4.82, 10.17, 32.04], [1.28, 3.63, 32.04], [-3.14, 4.33, 32.04], [-7.32, 8.22, 32.04], [-2.63, 7.84, 32.04], [-0.93, 3.98, 30.39], [-2.95, 10.06, 30.38], [-4.98, 8.04, 30.1], [1.1, 6.01, 30.14], [-7.01, 8.06, 29.96], [-2.96, 8.02, 29.97], [-2.97, 3.98, 29.97], [1.11, 3.99, 29.97], [0.89, 1.93, 29.65], [-2.72, 6.03, 29.67], [-0.91, 8.23, 29.72], [3.1, 3.75, 29.69], [-0.97, 6.03, 27.88], [-0.88, 2.03, 27.8], [-5.01, 5.98, 27.85], [-4.93, 10.16, 27.84], [0.73, 4.13, 27.85], [-2.69, 3.82, 27.83], [-6.93, 7.61, 27.84], [-3.04, 8.39, 27.83], [-2.62, 6.01, 26.06], [1.3, 1.89, 26.06], [3.05, 4.2, 26.13], [-0.95, 8.42, 26.02], [-3.02, 8.05, 25.81], [-7.05, 7.99, 25.81], [1.02, 3.98, 25.81], [-2.98, 3.98, 25.81], [-5.01, 7.51, 25.82], [0.55, 5.99, 25.64], [-0.96, 3.41, 25.7], [-3.54, 10.03, 25.53]], "largest_force_eV_per_A": 0.018}, "notes_on_the_results": {"warnings": ["AgLaOS's bare levels, and so the dipole, are those of its partly filled plane, and may be far from a real surface's. So may the line-up, where the crystals hardly bond.", "In the slab of PbZrO₃, the elements' potentials have shifted from the bulk's by amounts that differ by 0.30 eV, and their mean places its edges.", "Alone, the slab of AgLaOS has rearranged, moving an atom of Ag by 2.8 Å. Its bare levels are that slab's, and the work is measured against it.", "The method joins the film to the table's slab again only where under 0.5 J/m² of work is left, so this joined cell is the search's own, and may not be the lowest. A lower one would have a higher work, and could have another line-up and dipole.", "The comparison with measurements had each search's own bare slabs and joined cell, so it doesn't test a work that is found this way.", "The comparison with measurements had no search of the whole zone, and took every spin–orbit shift from r²SCAN, so it doesn't test how the edges of PbZrO₃ are found here."], "why_null": "Values of work_of_separation_J_per_m2 that aren't known to be sound are left out."}, "run_times": ["structure search with the learned potential PET-MAD and D3 (184 atoms): 428 s on 16 vCPUs (Intel Xeon).", "r²SCAN+rVV10 potentials and edges of a bulk crystal in our DFT code, 2 runs (8 to 40 atoms): 13 to 16 s each on 16 vCPUs (Intel Xeon).", "HSE06 band edges of a bulk crystal in our DFT code (8 atoms): 17 s on 16 vCPUs (Intel Xeon).", "HSE06 band edges of a bulk crystal in our DFT code (40 atoms): 50 s on 60 vCPUs (AMD EPYC).", "r²SCAN+rVV10 relaxation of a slab in our DFT code, 7 runs (64 to 184 atoms): 111 to 2,240 s each on 16 vCPUs (AMD EPYC, Intel Xeon).", "r²SCAN+rVV10 single point of a slab in our DFT code, 7 runs (64 to 184 atoms): 61 to 446 s each on 16 vCPUs (Intel Xeon).", "r²SCAN+rVV10 single point of the table's slab in our DFT code (64 atoms): 24 s on 16 vCPUs (AMD EPYC).", "HSE06 band edges of AgLaOS, at listed points and over the zone, in our DFT code (8 atoms): 15 s on 16 vCPUs (Intel Xeon).", "HSE06 band edges of PbZrO₃, at listed points and over the zone, in our DFT code (40 atoms): 43 s on 16 vCPUs (AMD EPYC).", "HSE06 band edges of PbZrO₃ over the zone, without and with spin–orbit coupling, each started from r²SCAN, in our DFT code (40 atoms): 4,002 s on 16 vCPUs (Intel Xeon)."]}